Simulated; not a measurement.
{"formula": "SrCaBi4", "space_group": "Pm", "property": "Bader charges", "method": {"name": "r²SCAN+rVV10, with Bader's analysis of the density", "program": "our DFT code", "known_error": "In our tests on over 100 crystals, our DFT code's and VASP's mean charges of an element differed by 0.01 e in the median, and by about 0.3 e at most, in perchlorates, where our DFT code's match a calculation with all the electrons."}, "notes": ["Sites are numbered by element in the order of the structure's list, and are given only where an element's atoms differ by 0.05 e or more.", "A Bader charge is not an oxidation state: in a salt it's usually smaller, and in an alloy it also counts how the atoms share the space.", "Our own script averages the atoms' charges, and gives any maximum of the density on a bond between two like atoms of a non-metal or metalloid to those atoms.", "Electrons between the atoms, as in an electride, count as an atom's unless the density has a maximum there.", "The values leave out spin–orbit coupling.", "The remaining notes are on the crystal's structure and ground state.", "The crystal's structure is within 0.1 Å of space group Amm2."], "values": {"mean_charges_e": {"Sr": 1.34, "Ca": 1.37, "Bi": -0.68}, "charges_of_unlike_sites_e": {"Bi1": -0.57, "Bi2": -0.7, "Bi3": -0.87, "Bi4": -0.57}, "mean_basin_volumes_Å3": {"Sr": 20.4, "Ca": 15.5, "Bi": 39.0}}, "structure": {"cell": {"a": 4.824, "b": 4.535, "c": 9.086, "beta": 105.2}, "sites": [["Sr", "1a", 0, 0, 0], ["Ca", "1b", 0.2003, 0.5, 0.4083], ["Bi", "1a", 0.3582, 0, 0.7098], ["Bi", "1a", 0.6661, 0, 0.3396], ["Bi", "1b", 0.546, 0.5, 0.0925], ["Bi", "1b", 0.8332, 0.5, 0.6808]], "relaxed_in": "r²SCAN+rVV10", "starting_structure": "a guess, made by putting other elements into another crystal's structure, and relaxing or resizing it with learned potentials"}, "ground_state": {"method": "r²SCAN+rVV10", "program": "our DFT code", "energy_above_hull_meV_per_atom": 4, "magnetic_order": "none"}, "run_times": {"this_property": ["Our DFT code, r²SCAN+rVV10 single point with Bader charges (6 atoms, 480 k-points): 17 s on 16 vCPUs (AMD EPYC)."]}}